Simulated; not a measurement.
{"material": "amorphous La₅₅Si₃₅Ti₁₀ oxide", "family": "silicate, aluminate and oxynitride glasses", "design": {"Al": 0, "Mg": 0, "Sr": 0, "La": 55, "Y": 0, "Sc": 0, "Ta": 0, "Ti": 10, "nitrogen": 0}, "nominal_atomic_percent": {"La": 20.18, "Si": 12.84, "Ti": 3.67, "O": 63.3}, "method": "One small cell of this glass, which a learned potential quenched from the melt. r²SCAN in the DFT code relaxed the atoms without spin, in a cell whose volume the potential had set, and HSE06 was run on the result. A gap lies between a cell's highest filled and lowest empty levels at Γ, so tail and defect states count. The formation energy is from the elements' crystals and O₂ and N₂ molecules, with no correction. The quench is many orders of magnitude faster than any real melt's, and the glass has no hydrogen or pores, so a deposited film may be denser or lighter. This composition may crystallise or unmix when it is really melted.", "check_against_measurements": "None of these values has been checked against measurements.", "atoms_in_the_cell": {"La": 16, "O": 50, "Si": 10, "Ti": 3}, "shows_crystalline_order": false, "formation_energy_ev_per_atom": -3.426, "r2scan_gap_ev": 3.409, "hse06_gap_ev": 4.658, "relaxation": {"converged": true, "steps": 11, "energy_change_ev": -0.153, "largest_force_left_ev_per_angstrom": 0.043}, "structure_from_the_learned_potential": {"cubic_cell_side_angstrom": 10.523, "positions_angstrom": {"La": [[5.951, 6.305, 0.761], [10.495, 1.72, 10.155], [2.409, 5.723, 10.384], [2.008, 2.592, 4.28], [9.045, 6.705, 5.099], [6.511, 2.937, 9.306], [0.393, 8.703, 9.036], [5.458, 4.326, 5.853], [7.475, 3.201, 2.353], [2.246, 7.746, 3.299], [9.341, 9.98, 3.279], [1.797, 5.706, 6.547], [8.79, 5.847, 8.895], [3.375, 9.895, 6.233], [7.44, 9.606, 7.072], [4.064, 9.831, 9.567]], "O": [[9.863, 2.336, 6.164], [10.051, 2.856, 2.398], [8.952, 7.786, 7.518], [5.012, 0.368, 3.431], [10.375, 0.434, 7.987], [5.624, 4.742, 2.762], [2.432, 2.952, 9.558], [8.762, 4.908, 3.449], [6.629, 2.376, 4.39], [4.137, 2.207, 5.049], [9.773, 7.689, 2.837], [4.098, 6.065, 7.282], [5.933, 7.937, 2.773], [5.251, 8.55, 7.746], [7.312, 8.654, 4.81], [9.329, 10.377, 5.573], [9.344, 10.117, 0.066], [6.455, 6.335, 5.069], [1.021, 7.359, 5.139], [7.325, 10.512, 2.166], [3.203, 3.653, 2.331], [9.128, 7.168, 0.248], [7.545, 3.605, 7.119], [3.537, 5.07, 4.484], [6.964, 0.452, 8.969], [2.252, 1.547, 1.603], [4.41, 8.198, 4.774], [6.39, 6.299, 8.71], [7.381, 4.592, 0.267], [2.404, 8.898, 7.987], [9.551, 3.326, 8.678], [3.606, 9.599, 1.589], [0.793, 4.565, 4.109], [0.891, 6.246, 8.778], [5.699, 0.319, 5.974], [0.105, 5.378, 1.639], [1.16, 7.547, 0.958], [3.585, 6.243, 2.034], [4.438, 4.322, 0.132], [4.179, 7.194, 9.731], [1.66, 10.267, 10.479], [2.214, 3.352, 6.869], [1.22, 9.924, 2.715], [4.867, 1.576, 0.253], [9.726, 4.972, 6.619], [8.049, 1.868, 0.39], [6.063, 9.276, 0.377], [4.639, 3.281, 7.906], [3.32, 1.03, 7.976], [1.309, 0.657, 5.617]], "Si": [[4.974, 7.008, 8.268], [9.181, 3.494, 7.08], [10.21, 6.986, 1.42], [10.402, 0.781, 6.395], [5.461, 1.301, 4.703], [2.174, 10.449, 1.5], [3.136, 2.646, 8.016], [5.958, 7.758, 4.454], [4.021, 4.932, 2.935], [10.225, 4.391, 2.93]], "Ti": [[5.603, 9.669, 2.144], [7.619, 0.068, 0.157], [3.588, 2.752, 0.628]]}}, "structure_relaxed_by_dft": {"cubic_cell_side_angstrom": 10.523, "positions_angstrom": {"La": [[5.986, 6.305, 0.761], [10.44, 1.749, 10.173], [2.412, 5.722, 10.374], [2.042, 2.55, 4.19], [9.061, 6.678, 5.118], [6.489, 2.959, 9.302], [0.401, 8.711, 9.023], [5.43, 4.345, 5.875], [7.446, 3.192, 2.349], [2.206, 7.738, 3.322], [9.241, 9.902, 3.304], [1.792, 5.668, 6.566], [8.786, 5.853, 8.874], [3.379, 9.885, 6.264], [7.441, 9.635, 7.072], [4.076, 9.846, 9.596]], "O": [[9.834, 2.322, 6.152], [10.071, 2.85, 2.287], [8.934, 7.761, 7.475], [5.036, 0.4, 3.438], [10.363, 0.409, 7.955], [5.616, 4.761, 2.763], [2.439, 2.94, 9.588], [8.774, 4.874, 3.41], [6.644, 2.379, 4.416], [4.144, 2.223, 5.069], [9.807, 7.632, 2.833], [4.086, 6.092, 7.286], [5.999, 7.941, 2.757], [5.271, 8.546, 7.764], [7.352, 8.672, 4.782], [9.337, 10.371, 5.557], [9.301, 10.118, 0.026], [6.469, 6.351, 5.06], [0.991, 7.344, 5.175], [7.317, 0.02, 2.171], [3.194, 3.714, 2.297], [9.089, 7.171, 0.252], [7.54, 3.652, 7.106], [3.537, 5.11, 4.476], [6.902, 0.447, 8.995], [2.346, 1.53, 1.726], [4.453, 8.233, 4.755], [6.378, 6.268, 8.716], [7.399, 4.595, 0.292], [2.425, 8.88, 8.031], [9.531, 3.304, 8.669], [3.584, 9.581, 1.625], [0.798, 4.525, 4.045], [0.884, 6.247, 8.769], [5.694, 0.326, 5.979], [0.108, 5.363, 1.582], [1.133, 7.558, 0.909], [3.587, 6.279, 2.036], [4.513, 4.272, 0.116], [4.191, 7.191, 9.746], [1.666, 10.319, 10.505], [2.186, 3.324, 6.908], [1.169, 9.914, 2.708], [4.901, 1.582, 0.304], [9.749, 4.956, 6.631], [8.058, 1.879, 0.38], [6.042, 9.3, 0.416], [4.621, 3.293, 7.917], [3.343, 1.02, 8.008], [1.321, 0.656, 5.604]], "Si": [[4.981, 7.007, 8.279], [9.17, 3.483, 7.072], [10.203, 6.972, 1.386], [10.415, 0.781, 6.372], [5.466, 1.32, 4.72], [2.165, 10.453, 1.534], [3.134, 2.629, 8.029], [5.99, 7.773, 4.44], [4.021, 4.97, 2.931], [10.228, 4.364, 2.871]], "Ti": [[5.58, 9.672, 2.175], [7.592, 0.103, 0.158], [3.621, 2.754, 0.635]]}}, "run_times": ["a learned potential's quench at 7 K/ps in LAMMPS, 4 melts to a run, 4 runs (398 to 403 atoms): 2,834 to 3,380 s each on 4 vCPUs (AMD EPYC, Intel Xeon).", "a learned potential's quench of 6 small cells in LAMMPS (79 atoms): 207 s on 4 vCPUs (AMD EPYC).", "r²SCAN relaxation, 6 runs (79 to 82 atoms): 39 to 89 s each on 16 vCPUs (AMD EPYC, Intel Xeon).", "r²SCAN single point, 6 runs (79 to 82 atoms): 6 to 29 s each on 16 vCPUs (AMD EPYC, Intel Xeon).", "HSE06 single point, 6 runs (79 to 82 atoms): 14 to 40 s each on 16 vCPUs (AMD EPYC, Intel Xeon)."]}